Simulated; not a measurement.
{"formula": "Pb3Zn3PoO6(PO4)2", "space_group": "P321", "property": "effective masses", "method": {"name": "r²SCAN without spin–orbit coupling or phonons, as the bare bands' conductivity masses, averaged over each edge's carriers at 300 K", "program": "The DFT code and BoltzTraP2 26.3.1"}, "notes": ["A carrier's mass is the harmonic mean over directions.", "The distance to the next band is the least at one k-point, among the states within 0.1 eV of the edge.", "A density-of-states mass gives the effective density of states at 300 K, and can lie under the conductivity mass where a band isn't parabolic.", "Spin–orbit coupling on its heavy atoms can change the masses markedly.", "Coordinates of k are in the reciprocal axes of the conventional cell.", "The remaining notes are on the crystal's structure and ground state.", "Nearly all the compounds of Po from which the hull is built are copies of like elements' compounds, so a missing competing phase is likelier than usual."], "caution": "Some of these results are doubtful; see the notes after them.", "structure": {"cell": {"a": 8.452, "c": 5.233}, "sites": [["Pb", "3e", 0.4128, 0, 0], ["Zn", "3f", 0.7459, 0, 0.5], ["P", "2d", "1/3", "2/3", 0.447], ["Po", "1a", 0, 0, 0], ["O", "2d", "1/3", "2/3", 0.738], ["O", "6g", 0.0935, 0.2278, 0.7779], ["O", "6g", 0.1908, 0.7117, 0.3318]], "relaxed_in": "r²SCAN", "starting_structure": "a guess, made by putting other elements into another crystal's structure, with its cell estimated from like compounds, by learned potentials and a fit to DFT's volumes"}, "values": {"electron_mass_mₑ": 22, "electron_masses_by_direction_mₑ": {"in the ab plane": 23, "along c": 19}, "electron_density_of_states_mass_mₑ": 14, "effective_density_of_conduction_states_at_300_K_per_cm3": 1.2e+21, "conduction_bottom_at": "K", "distance_to_the_next_conduction_band_eV": 1.15, "hole_mass_mₑ": 5.8, "hole_masses_by_direction_mₑ": {"in the ab plane": 7.0, "along c": 4.3}, "hole_density_of_states_mass_mₑ": 6.7, "effective_density_of_valence_states_at_300_K_per_cm3": 4.4e+20, "valence_top_at": "near k = (0, 0, 0.17)", "distance_to_the_next_valence_band_eV": 0.0}, "ground_state": {"method": "r²SCAN", "program": "dft", "energy_above_hull_meV_per_atom": 5, "magnetic_order": "none"}, "notes_on_the_results": {"notes": ["The remaining notes are on the crystal's structure and ground state.", "Spin–orbit coupling narrows the gap in r²SCAN little, if at all. In our tests on such compounds of Pb, Bi or Po, that gap was typically 20 to 30% narrower than HSE06's, which may itself be too wide."], "on_the_method": {"known_error": "We have no test on bands as narrow as its electrons' and holes', whose masses depend strongly on the functional, and whose real carriers often hop as small polarons."}}, "run_times": {"this_property": ["r²SCAN single point with band energies, 4 runs (23 atoms, 36 k-points): from 24 s (bands at 160 k-points) to 3.4 min (bands at 320 k-points) on 16 vCPUs, summing to 7.0 min.", "r²SCAN single point with band energies, 2 runs (23 atoms, 36 k-points): 33 s (bands at 1 k-point) and 69 s (bands at 18 k-points) on 4 vCPUs (Intel Xeon).", "BoltzTraP2, band interpolation and Boltzmann transport (23 atoms, 7 bands, 169 irreducible k-points): 5 s on 4 vCPUs (Intel Xeon).", "Together these used 2.0 vCPU-hours."]}}